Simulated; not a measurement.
{"formula": "Ac3Al4Si6", "space_group": "P-3m1", "property": "Bader charges", "method": {"name": "r²SCAN, with Bader's analysis of the density", "program": "our DFT code", "known_error": "In our tests on over 100 crystals, our DFT code's and VASP's mean charges of an element differed by 0.01 e in the median, and by about 0.3 e at most, in perchlorates, where our DFT code's match a calculation with all the electrons."}, "notes": ["Sites are numbered by element in the order of the structure's list, and are given only where an element's atoms differ by 0.05 e or more.", "A Bader charge is not an oxidation state: in a salt it's usually smaller, and in an alloy it also counts how the atoms share the space.", "Our own script averages the atoms' charges, and gives any maximum of the density on a bond between two like atoms of a non-metal or metalloid to those atoms.", "Electrons between the atoms, as in an electride, count as an atom's unless the density has a maximum there.", "The values leave out spin–orbit coupling."], "structure": {"cell": {"a": 4.252, "c": 19.237}, "sites": [["Ac", "1a", 0, 0, 0], ["Ac", "2c", 0, 0, 0.3846], ["Al", "2d", "1/3", "2/3", 0.1407], ["Al", "2d", "1/3", "2/3", 0.7611], ["Si", "2d", "1/3", "2/3", 0.2729], ["Si", "2d", "1/3", "2/3", 0.5026], ["Si", "2d", "1/3", "2/3", 0.8927]], "relaxed_in": "r²SCAN", "starting_structure": "a guess, made by putting other elements into another crystal's structure, and relaxing or resizing it with learned potentials"}, "values": {"mean_charges_e": {"Ac": 1.56, "Al": 1.74, "Si": -1.94}, "charges_of_unlike_sites_e": {"Si1": -2.45, "Si2": -0.86, "Si3": -2.52}, "mean_basin_volumes_Å3": {"Ac": 26.5, "Al": 9.2, "Si": 30.8}}, "ground_state": {"method": "r²SCAN", "program": "our DFT code", "energy_above_hull_meV_per_atom": 1, "magnetic_order": "none"}, "run_times": {"this_property": ["Our DFT code, r²SCAN single point with Bader charges (13 atoms, 288 k-points): 52 s on 4 vCPUs (Intel Xeon)."]}}